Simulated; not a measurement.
{"series": "Pairs of Ta on a site of Hf with a defect on a site of Zr in polar Hf0.5Zr0.5O2 with its cations ordered, at the charge 0", "what_changes": "the partner", "about": "These values are gathered from the members' own records, and the series may have further members that aren't given here. A pair of members is compared in the methods that have both. The methods disagree on it if two put it in opposite orders, each by more than any stated margin, and it's otherwise too close to tell if one is within that margin. Signs are counted likewise. A percentage is null where the mean size is within the margin. Agreement between methods doesn't show that they're right.", "quantities": [{"quantity": "the relaxation volume, in Å³", "methods_and_checks": ["Plane-wave PAW DFT, from supercells' stresses, with each method on its own lattice. Against measurements, and as a share of their mean size, HSE06 missed the volumes of 12 dopants in Si, Ge, GaAs and diamond by 20% on average, the pressure shifts of 16 levels in Si, Ge, GaAs and InP by 19%, and the traceless dipoles of 6 defects in Si and diamond by 26%, with every clear sign right. Most of those levels' shifts are largely the band's own. No other host was checked, and so no oxide or nitride."], "members": [{"member": "Al on a site of Zr", "HSE06": -6.2, "DD-r²SCAN": -6.6, "r²SCAN": -6.3}, {"member": "La on a site of Zr", "HSE06": 10.3, "DD-r²SCAN": 10.1, "r²SCAN": 10.4}, {"member": "Y on a site of Zr", "HSE06": 3.2, "DD-r²SCAN": 3.0, "r²SCAN": 3.1}], "agreement": {"margin": 0.7, "all methods": {"on_each_member's_sign": {"agree": 3, "disagree": 0}, "on_each_pair's_order": {"agree": 3, "disagree": 0}}, "DD-r²SCAN against HSE06": {"on_each_member's_sign": {"agree": 3, "disagree": 0}, "on_each_pair's_order": {"agree": 3, "disagree": 0}, "mean_difference": -0.267, "mean_absolute_difference_as_percent_of_the_mean_size": 4.1, "mean_absolute_difference_in_changes_between_members_as_percent_of_their_mean_size": 1.2}, "r²SCAN against HSE06": {"on_each_member's_sign": {"agree": 3, "disagree": 0}, "on_each_pair's_order": {"agree": 3, "disagree": 0}, "mean_difference": -0.0333, "mean_absolute_difference_as_percent_of_the_mean_size": 1.5, "mean_absolute_difference_in_changes_between_members_as_percent_of_their_mean_size": 1.2}}}]}